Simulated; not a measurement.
{"reaction": "Pt(MeCp)(CH3)3 + AlH(CH3)2 → PtH(MeCp)(CH3)2 + Al(CH3)3", "what": "Exchange of ligands in the gas: CH3 on Pt changes places with H on the Al of AlH(CH3)2.", "abbreviations": {"MeCp": "methylcyclopentadienyl, C6H7"}, "about": "One reaction of two uncharged molecules in the gas. The first is a precursor for atomic layer or chemical vapour deposition, a fragment of one or the product of its earlier exchanges, and the other a co-reactant, etchant, by-product or radical that it may meet. Such reactions run where doses overlap, and are only analogues of those on a surface. The reaction was listed by rule, so the same pair may react faster in another way, and its molecules may never have been made. Each is taken as a monomer, though some, such as BH3 and many of Al's, dimerise. Formulas show which atoms are joined, and no multiple bonds.", "method": {"program": "PySCF 2.15.1, in Gaussian basis sets with density fitting. Elements beyond Kr have scalar-relativistic core potentials, and lighter ones no relativity.", "search": "The learned potential OrbMol-v2 searched each molecule's shapes, conformers and spins. It sought the path from random guesses with the bonds half made, and by drawing the free molecules together, and followed each saddle down on both sides. Isomers of one complex are taken to interconvert freely.", "structures": "The lowest few forms of each molecule and the lowest path's saddles were relaxed in ωB97X-D3(BJ), in def2-TZVP with def2-SVP on C and H. So were that path's intermediates, and the reactants' complex and the deepest one where the potential binds them by over 34 kJ/mol, in one whole spin. That functional also gave the harmonic vibrations (by finite differences), the dipoles, the Mayer bond orders and the Hirshfeld charges, whose free atoms are spherical, spin-restricted Hartree–Fock ones.", "energies": "Single points on those structures in def2-TZVPD, with no counterpoise correction. ωB97M-V is the main method, and each molecule has the spin that is lowest in it. Open shells are unrestricted, and so is a singlet saddle, pair's complex or molecule with a partly filled d shell, where ωB97X-D3(BJ) finds that lower. Those states were tested for stability only in that functional, from which the others start. The d⁰ molecules of Cr, Ru and Os were tested too, unless a doubt says otherwise, but are taken as open shells only where all four functionals prefer that by 8 kJ/mol or more, since exact exchange favours it. Other singlet molecules are restricted and untested. r²SCAN has no exact exchange, and usually puts barriers too low. Spin–orbit coupling is left out, but for the levels of free O, OH and halogen atoms, which are from separate first-order PBE0 runs in our DFT code.", "thermal_terms": "Ideal gases at 1 bar, of rigid rotors with unscaled harmonic vibrations, each in one conformer. The entropy of modes under about 100 cm⁻¹ is damped by Grimme's formula. All the methods share these terms.", "rates": "Transition-state theory from the free reactants over each saddle, with Eckart's tunnelling. That is in series with their meeting, as hard spheres 5 Å across, and with the products' parting, by detailed balance with such a meeting (or for a single product, with its falling apart at kT/h). They're forward rates, in the limit of high pressure, with any complex in a steady state. An error of 10 kJ/mol changes one eightfold at 300 °C. The shared entropies' error can be tenfold too, and isn't in the spread."}, "known_errors": ["Against measurements on small molecules, ωB97M-V missed three of our five marks. Its reaction enthalpies are off by 7 kJ/mol on average (8%) in 27 cases with no transition metal, which passed, and by 20 (24%) in 14 with one, which missed. Its 16 rates of abstraction are off threefold on average, which passed. Its 12 other rates are off twentyfold, and their changes between like cases by 106%, which missed. The worst are its only two of transition metals: Ti(NMe2)4 with NH3 is ten million times too slow, for no known reason, and Fe(CO)4 with H2, which changes spin, 20,000 times too fast. Its 20 activation energies are off by 7 kJ/mol (42%), which missed. In that order CCSD(T), which lacks that Ti case, is off by 6%, 16%, elevenfold, eightfold and 21%. Four more cases have no calculated rate. Nearly all the rates are of silanes and germanes, and none is of Mo, W, Ru, Rh or Ir, nor of an exchange between centres, a silylation, an addition to an oxo or a transfer of O.", "In 47 random cases with a rate, most of them small, a separate search from other random starts gave one over ten times higher in 1 (2%), by 300,000 times, and over ten times lower in 2.", "DFT refines only the potential's lowest saddle for a stage, unless that fails. "], "molecules": {"Pt(MeCp)(CH3)3": {"spin": "singlet", "reacting_bonds": ["Pt–C 2.05 Å, order 0.95"], "charges_e": ["Pt +0.49"], "dipole_D": 1.75, "symmetry_number": 1}, "AlH(CH3)2": {"spin": "singlet", "reacting_bonds": ["Al–H 1.59 Å, order 0.94"], "charges_e": ["Al +0.55"], "dipole_D": 0.75, "symmetry_number": 2}, "PtH(MeCp)(CH3)2": {"spin": "singlet", "reacting_bonds": ["Pt–H 1.54 Å, order 0.87"], "charges_e": ["Pt +0.41"], "dipole_D": 1.85, "symmetry_number": 1}, "Al(CH3)3": {"spin": "singlet", "reacting_bonds": ["Al–C 1.96 Å, order 1.05"], "dipole_D": 0.01, "symmetry_number": 6}}, "reaction_enthalpy_at_298_K_kJ_mol": {"ωB97M-V": -59.2, "PW6B95-D3(BJ)": -56.1, "PBE0-D3(BJ)": -58.9, "r²SCAN-D4": -58.5, "range": "3.1 kJ/mol, 5% of their mean size", "signs": "agree"}, "of_which_zero_point_kJ_mol": 1.5, "reaction_entropy_at_298_K_J_mol_K": 5.4, "ωB97M-V_reaction_free_energy_at_1_bar_kJ_mol": {"100 °C": -61.2, "200 °C": -61.8, "300 °C": -62.4, "400 °C": -63.0}, "paths": [{"whole_spin": "singlet", "tries": 219, "path": "The lowest found. A lower one may exist.", "stages": [{"imaginary_mode_cm-1": "273i", "enthalpy_over_the_free_reactants_at_298_K_kJ_mol": {"ωB97M-V": 32.2, "PW6B95-D3(BJ)": 21.8, "PBE0-D3(BJ)": 23.6, "r²SCAN-D4": 21.0, "range": "11.2 kJ/mol, 45% of their mean size", "signs": "agree"}, "of_which_zero_point_kJ_mol": 8.9, "entropy_at_298_K_J_mol_K": -204.7, "parting": ["Pt–C 2.09 Å, order 0.83", "Al–H 1.60 Å, order 0.77"], "forming": ["Pt–H 2.38 Å, order 0.12", "Al–C 2.44 Å, order 0.28"], "other_bonds_between_the_two": ["Pt–Al 2.94 Å, order 0.13"], "charge_on_the_first_reactants_atoms_e": 0.18, "structure_Å": "Pt 0.00 0.00 0.00; C -1.58 1.29 -0.45; H -2.39 1.48 0.29; H -1.22 2.26 -0.84; H -2.16 0.81 -1.25; C -1.30 -1.22 1.02; H -2.35 -0.94 0.84; H -1.15 -2.26 0.71; H -1.09 -1.13 2.10; C -0.62 -1.05 -1.63; H -0.06 -1.99 -1.67; H -1.69 -1.28 -1.56; H -0.43 -0.46 -2.54; C 2.39 -0.41 2.78; H 1.38 -0.45 3.23; H 2.87 -1.40 2.92; H 2.97 0.34 3.34; C 2.30 -0.05 1.33; C 2.05 -0.98 0.24; H 2.13 -2.07 0.31; C 2.05 -0.23 -0.98; H 2.00 -0.63 -1.99; C 2.04 1.14 -0.63; H 2.02 1.98 -1.33; C 2.27 1.23 0.79; H 2.32 2.16 1.36; Al -1.14 1.97 1.85; C -0.51 3.77 1.38; H -1.32 4.41 0.98; H -0.11 4.29 2.27; H 0.30 3.75 0.63; C -2.85 1.73 2.78; H -2.74 2.00 3.84; H -3.66 2.37 2.37; H -3.21 0.69 2.75; H -0.02 0.89 2.21"}, {"imaginary_mode_cm-1": "155i", "enthalpy_over_the_free_reactants_at_298_K_kJ_mol": {"ωB97M-V": 10.3, "PW6B95-D3(BJ)": -1.4, "PBE0-D3(BJ)": -3.3, "r²SCAN-D4": -12.9, "range": "23.2 kJ/mol, of values near zero", "signs": "differ"}, "of_which_zero_point_kJ_mol": 7.3, "entropy_at_298_K_J_mol_K": -190.7, "parting": ["Pt–C 2.86 Å, order 0.14", "Al–H 2.01 Å, order 0.17"], "forming": ["Pt–H 1.56 Å, order 0.68", "Al–C 2.00 Å, order 0.93"], "other_bonds_between_the_two": ["Pt–Al 2.64 Å, order 0.27"], "charge_on_the_first_reactants_atoms_e": 0.06, "structure_Å": "Pt 0.00 0.00 0.00; C 0.30 1.48 1.38; H 0.48 2.43 0.86; H -0.56 1.59 2.06; H 1.19 1.21 1.97; C -1.44 1.24 -0.76; H -0.93 1.96 -1.42; H -2.14 0.63 -1.33; H -1.96 1.77 0.04; C 1.36 -1.58 1.96; H 1.99 -0.92 1.35; H 1.85 -2.57 1.92; H 1.43 -1.20 2.99; C -0.88 0.12 -4.00; H -1.90 0.08 -3.58; H -0.83 -0.63 -4.80; H -0.74 1.11 -4.45; C 0.16 -0.14 -2.94; C 0.25 -1.34 -2.14; H -0.36 -2.24 -2.27; C 1.40 -1.24 -1.32; H 1.82 -2.04 -0.71; C 1.87 0.11 -1.40; H 2.80 0.48 -0.98; C 1.13 0.73 -2.49; H 1.28 1.76 -2.84; Al -0.58 -1.97 1.66; C -1.77 -1.52 3.17; H -1.54 -0.53 3.60; H -1.65 -2.25 3.98; H -2.83 -1.53 2.89; C -1.05 -3.50 0.52; H -1.23 -4.40 1.13; H -0.26 -3.75 -0.21; H -1.98 -3.32 -0.04; H -1.32 -0.32 0.78"}], "lowest_complexes_found": [{"what": "the products' complex", "enthalpy_over_the_free_reactants_at_298_K_kJ_mol": {"ωB97M-V": -101.9, "PW6B95-D3(BJ)": -104.4, "PBE0-D3(BJ)": -105.2, "r²SCAN-D4": -102.2, "range": "3.3 kJ/mol, 3% of their mean size", "signs": "agree"}, "entropy_at_298_K_J_mol_K": -186.3, "parting": ["Pt–C 3.80 Å, order 0.00", "Al–H 2.03 Å, order 0.17"], "forming": ["Pt–H 1.56 Å, order 0.69", "Al–C 1.97 Å, order 1.05"], "other_bonds_between_the_two": ["Pt–Al 2.92 Å, order 0.19"], "charge_on_the_first_reactants_atoms_e": 0.09}, {"what": "the reactants' complex", "enthalpy_over_the_free_reactants_at_298_K_kJ_mol": {"ωB97M-V": -60.5, "PW6B95-D3(BJ)": -67.3, "PBE0-D3(BJ)": -76.3, "r²SCAN-D4": -83.5, "range": "23.0 kJ/mol, 32% of their mean size", "signs": "agree"}, "entropy_at_298_K_J_mol_K": -186.4, "parting": ["Pt–C 2.03 Å, order 1.00", "Al–H 1.68 Å, order 0.46"], "forming": ["Pt–H 1.71 Å, order 0.43", "Al–C 3.75 Å, order 0.00"], "other_bonds_between_the_two": ["Pt–Al 2.94 Å, order 0.15", "C–Al 2.15 Å, order 0.52"], "charge_on_the_first_reactants_atoms_e": 0.15}, {"what": "an intermediate with both the old and the new bonds", "enthalpy_over_the_free_reactants_at_298_K_kJ_mol": {"ωB97M-V": -23.6, "PW6B95-D3(BJ)": -30.4, "PBE0-D3(BJ)": -43.2, "r²SCAN-D4": -51.0, "range": "27.4 kJ/mol, 74% of their mean size", "signs": "agree"}, "entropy_at_298_K_J_mol_K": -189.7, "parting": ["Pt–C 2.19 Å, order 0.56", "Al–H 1.75 Å, order 0.41"], "forming": ["Pt–H 1.71 Å, order 0.47", "Al–C 2.23 Å, order 0.50"], "other_bonds_between_the_two": ["Pt–Al 2.50 Å, order 0.35", "H–Al 1.98 Å, order 0.16"], "charge_on_the_first_reactants_atoms_e": 0.1}]}], "rates": {"°C": [100, 200, 300, 400], "log10_rate_constant_cm3_per_molecule_and_s": {"ωB97M-V": [-21.6, -20.4, -19.6, -19.0], "PW6B95-D3(BJ)": [-20.1, -19.2, -18.6, -18.1], "PBE0-D3(BJ)": [-20.3, -19.4, -18.8, -18.3], "r²SCAN-D4": [-20.0, -19.1, -18.5, -18.1], "range": [1.6, 1.3, 1.1, 0.9]}, "ωB97M-V_log10_chance_per_collision": [-12.1, -10.9, -10.2, -9.6], "ωB97M-V_limited_at_300_°C_by": "a saddle", "ωB97M-V_tunnelling_factor_at_the_highest_saddle": [1.0, 1.0, 1.0, 1.0]}, "run_times": ["search over shapes, conformers and spins, with the learned potential OrbMol-v2 (26 atoms): 144 s on 16 vCPUs (AMD EPYC).", "ωB97X-D3(BJ) relaxations and vibrations, and single points in four functionals, in PySCF, 2 runs (23 to 26 atoms): 1,893 to 2,424 s each on 8 vCPUs (Intel Xeon).", "search over shapes, conformers and spins, with the learned potential OrbMol-v2, 3 runs (10 to 23 atoms): 15 to 124 s each on 4 vCPUs (AMD EPYC, Intel Xeon).", "ωB97X-D3(BJ) relaxations and vibrations, and single points in four functionals, in PySCF, 2 runs (10 to 13 atoms): 106 to 320 s each on 4 vCPUs (AMD EPYC).", "search for a reaction's path, with the learned potential OrbMol-v2, 2 runs (36 atoms): 2,554 to 3,008 s each on 16 vCPUs (AMD EPYC).", "ωB97X-D3(BJ) saddle search and vibrations, and single points in four functionals, in PySCF, 2 runs (36 atoms): 4,457 to 4,965 s each on 16 vCPUs (AMD EPYC).", "ωB97X-D3(BJ) relaxation of a complex, its vibrations, and single points in four functionals, in PySCF, 3 runs (36 atoms): 5,581 to 6,210 s each on 16 vCPUs (AMD EPYC)."]}